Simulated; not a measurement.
{"formula": "NaCa3OsO6", "space_group": "R-3c", "property": "orbital make-up of the electronic states", "method": {"name": "r²SCAN, with Löwdin's projections of the states", "program": "our DFT code", "known_error": "In our tests on 61 crystals, our DFT code and VASP agreed within 0.05 eV on a centre and 1 point on a share nine times in ten, but another choice of orbitals often changes a share by 10 to 60% of itself, and typically moves a centre by 0.1 eV, or by 0.3 for an early metal's d and 0.7 for a metal's p."}, "notes": ["Our DFT code projects the states on free atoms' orbitals, made orthogonal by Löwdin's method, and our own script averages over energy, so counts and shares are approximate.", "A shell's centre is the mean energy of the middle 80% of its filled states, over all its element's atoms, and its marks are the means around their 10% and 90% points. Its count includes its share of the bonds, so a formally empty shell has one too.", "What a shell has below the lowest energy that is counted, as in the 2s bands of N, O and F, is left out, so its count can be short.", "Energies are from the valence-band top, and states are counted down to −12 eV. A shell may have gaps between its marks, so its centre is a mean and needn't be a level. Weight in a distant band can pull a mark far out, and the centre too.", "The shares of the highest filled and the lowest empty state are means over any states that are degenerate with them. Those within 0.3 eV can differ, since a flatter band nearby can outweigh that state.", "The rest of the states lies in shells that aren't named, such as most elements' outer s, or in no orbital, as between the atoms. Most metals' empty p shells aren't projected on, so their neighbours' counts and shares take in part of that weight.", "The empty d shell of Ca is projected on for the shares, and not for the counts.", "The d shell of Ca is wide enough to take in part of the neighbours' states, so its weight in the filled states can be too high.", "These states are calculated without spin–orbit coupling, which would split Os 5d.", "The remaining notes are on the crystal's structure and ground state.", "With spin–orbit coupling a gap in r²SCAN is usually too narrow, so it needn't be nearer the real one than the gap without.", "The magnetic orders were compared without spin–orbit coupling, which is strong on Os, and can change which is lowest.", "r²SCAN can choose the wrong magnetic order, or give one to a crystal that really has none."], "caution": "The crystal's structure or ground state is in some doubt; see the notes after the results.", "structure": {"cell": {"a": 9.254, "c": 11.157}, "sites": [["Na", "6a", 0, 0, 0.25], ["Ca", "18e", 0.3529, 0, 0.25], ["Os", "6b", 0, 0, 0], ["O", "36f", 0.0319, 0.1892, 0.3996]], "relaxed_in": "r²SCAN", "starting_structure": "a guess, made by putting other elements into another crystal's structure, and relaxing or resizing it with learned potentials"}, "values": {"filled_shells": {"Os 5d": {"electrons_per_atom": 5.3, "centre_eV": -4.39, "lower_mark_eV": -6.1, "upper_mark_eV": -0.1}, "O 2p": {"electrons_per_atom": 5.2, "centre_eV": -3.23, "lower_mark_eV": -5.7, "upper_mark_eV": -1.5}}, "shares_within_0.3_eV_of_the_valence_band_top_percent": {"Os 5d": 47, "O 2p": 46, "Ca 3d": 4, "the rest": 3}, "shares_within_0.3_eV_of_the_conduction_band_bottom_percent": {"Os 5d": 62, "O 2p": 29, "Ca 3d": 6, "the rest": 3}, "shares_of_the_highest_filled_state_percent": {"O 2p": 50, "Os 5d": 45, "Ca 3d": 3, "the rest": 3}, "shares_of_the_lowest_empty_state_percent": {"Os 5d": 64, "O 2p": 23, "Ca 3d": 7, "the rest": 6}}, "ground_state": {"method": "r²SCAN", "program": "our DFT code", "energy_above_hull_meV_per_atom": 0, "magnetic_order": "antiferromagnetic"}, "notes_on_the_results": {"notes": ["The remaining notes are on the crystal's structure and ground state.", "Without a U, the gap in r²SCAN of a compound with moments on an open d shell can be several times too narrow."]}, "run_times": {"this_property": ["Our DFT code, r²SCAN single point with density of states, 2 runs (22 atoms, 4×4×4 k-mesh, 9×9×9 k-mesh for the density of states, spin-polarised): 66 to 76 s each on 16 vCPUs (Intel Xeon).", "Of these, the runs added for the analysis of the shells (methods run: r²SCAN) used 20 vCPU-minutes.", "Of these, the runs added for the analysis of the band edges (methods run: r²SCAN) used 18 vCPU-minutes.", "A calculation may also rest on runs that weren't added for it."]}}